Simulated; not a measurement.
{"title": "Diffusion of Na through ZrB₂, as an interstitial", "series": ["Guests in ZrB₂, between the sites", "Na in conducting borides, oxides and phosphides, between the sites"], "method": "Plane-wave PAW DFT in our DFT code, in a neutral periodic cell of the ideal crystal, of fixed size, at 0 K, with no zero-point energy or spin–orbit coupling. The learned potential PET-OMat-S 1.0 proposed starting structures, and gives none of the values. r²SCAN relaxed them with quicker settings: a 2×2×2 k-mesh, a smearing of 0.2 eV, coarser grids, larger cores for a host's late metals, and plane waves that fade out around 390 eV. r²SCAN's energies are single points at those structures, on a 5×5×5 mesh (interpolated from a coarser one) with that cutoff at 390 eV and a search for lower electronic and magnetic states, and are extrapolated from a smearing of 0.1 eV to none. PBEsol, RPBE and optB86b-vdW gave single points on the coarse mesh, with spin only where r²SCAN has moments and with those structures stretched to each one's own lattice, and take r²SCAN's correction for the mesh.", "search": "The potential found 10 forms and tried 21 paths between them. r²SCAN then made 14 relaxations, screened the saddles that could matter by single points, and made 2 climbing-image elastic bands, from bent starts. No saddle's vibrations were calculated. The search lets the guest push out a host atom that stays near, but adds no other defect to the ideal crystal. This is diffusion through the perfect lattice, while in a real film grain boundaries are often much faster.", "definitions": "The migration barrier is the highest saddle of the lowest path found on which the guest can travel without end, over the defect's lowest form. The highest saddle over the guest's own element is the solution energy plus the barrier. The guest comes from body-centred cubic Na. A relaxation volume is by how much the defect would swell the crystal at a fixed shape (which the bulk modulus also assumes), and directions are on the conventional cell's three axes.", "known_errors": "Interstitials' barriers in compounds haven't been checked against measurements. In tests, a final mesh 1.6 times as dense moved 9 barriers by 0.01 eV on average (0.4% of their size, and 0.03 eV at most), and 21 vacancies' formation energies by 0.03 eV on average (1.4% of their size, and 0.13 eV at most). Cells of twice the size moved 14 barriers by 0.09 eV on average (3.0% of their size, and 0.39 eV at most), and 12 vacancies' formation energies by 0.07 eV on average (2.3% of their size, and 0.29 eV at most). VASP in our DFT code's place moved 7 barriers by 0.01 eV on average (0.3% of their size, and 0.02 eV at most), and 4 vacancies' formation energies by 0.01 eV on average (0.3% of their size, and 0.02 eV at most). The search can miss a lower path or form. Of 53 routes that a test searched again, twice as hard and with other potentials, 4 ended with a saddle or a resting form over 0.1 eV lower, and 2 with one that much higher, by up to 23% of the barrier. ", "host": {"name": "ZrB₂", "structure": "AlB₂ type", "space_group": "P6/mmm (191)", "r²SCAN lattice constants, Å": [3.168, 3.168, 3.551], "r²SCAN bulk modulus, GPa": 243, "supercell": "192 sites, at least 12.67 Å from their images", "formation energy, eV per atom": {"r²SCAN": -1.07, "PBEsol": -1.08, "RPBE": -1.0, "optB86b-vdW": -1.05}, "r²SCAN mean Bader charges, e": {"Zr": 1.65, "B": -0.83}, "r²SCAN chemical potentials, in eV from the pure elements'": {"Zr-rich": {"Zr": 0.0, "B": -1.6}, "B-rich": {"Zr": -3.2, "B": 0.0}}}, "values": {"migration barrier, eV": {"r²SCAN": 0.79, "PBEsol": 0.76, "RPBE": 0.71, "optB86b-vdW": 0.74}, "solution energy, eV": {"r²SCAN": 11.49, "PBEsol": 11.55, "RPBE": 11.7, "optB86b-vdW": 11.39}, "highest saddle over the guest's own element, eV": {"r²SCAN": 12.28, "PBEsol": 12.31, "RPBE": 12.41, "optB86b-vdW": 12.13}, "directions": "That barrier is for travel within the (0 0 1) plane or any equivalent.", "migration barrier in all three dimensions, eV": {"r²SCAN": 1.96, "PBEsol": 2.03, "RPBE": 1.78, "optB86b-vdW": 1.92}, "agreement": "r²SCAN, PBEsol, RPBE and optB86b-vdW put the migration barrier from 0.71 to 0.79 eV, a spread of 10% of r²SCAN's value."}, "rates": {"about": "Each is log₁₀ of a rate in s⁻¹, as ν exp(−E/kT) with that functional's energy. ν is 7.1 THz, the frequency in a sine-shaped well of the limiting hop's r²SCAN height, length and mass. That leaves out the entropy and the number of equivalent hops, which can add two or more decades, and an error of 0.1 eV is 0.75 decades at 400 °C.", "one interstitial's passages over the highest saddle": {"100 °C": {"r²SCAN": 2.2, "PBEsol": 2.6, "RPBE": 3.3, "optB86b-vdW": 2.8}, "400 °C": {"r²SCAN": 6.9, "PBEsol": 7.2, "RPBE": 7.6, "optB86b-vdW": 7.3}, "800 °C": {"r²SCAN": 9.1, "PBEsol": 9.3, "RPBE": 9.5, "optB86b-vdW": 9.4}}}, "the lowest form, in r²SCAN": {"form": "The guest lies off the sites, 1.78 Å from the nearest.", "guest's nearest atoms' distances, Å": {"B": [2.07, 2.07, 2.55, 2.55, 2.55, 2.55, 2.56, 2.56], "Zr": [2.15, 2.16, 2.16]}, "guest's Bader charge, e": 0.67, "guest's Bader volume, Å³": 5.0, "guest's moment, μB": 0.0, "relaxation volume, Å³": 16.5, "atoms around the guest (x y z from it, Å)": "B -0.01 0.00 2.07; B -0.01 0.00 -2.07; Zr 1.87 -1.08 0.00; Zr -1.87 -1.07 0.00; Zr -0.01 2.16 0.00; B 1.57 0.91 1.79; B 1.57 0.91 -1.79; B -0.01 -1.82 1.79; B -0.01 -1.82 -1.79; B -1.58 0.91 -1.79; B -1.58 0.91 1.79"}, "the highest saddle, in r²SCAN": {"on a hop in which": "the guest moves 1.82 Å", "guest's nearest atoms' distances, Å": {"Zr": [2.05, 2.05], "B": [2.16, 2.16, 2.19, 2.19]}, "guest's Bader charge, e": 0.66, "guest's Bader volume, Å³": 5.1, "guest's moment, μB": 0.0, "relaxation volume, Å³": 18.0, "atoms around the guest (x y z from it, Å)": "Zr 1.03 -1.77 -0.05; Zr -1.03 1.77 -0.05; B -0.82 -0.48 1.94; B 0.82 0.48 1.94; B -0.82 -0.47 -1.98; B 0.82 0.47 -1.98; Zr -2.39 -1.38 -0.03; Zr 2.39 1.38 -0.03; B -0.77 -2.29 1.75; B 0.77 2.29 1.75; B -2.37 0.48 1.75; B 2.37 -0.48 1.75; B -0.77 -2.30 -1.82; B 0.77 2.30 -1.82; B -2.37 0.48 -1.82; B 2.37 -0.48 -1.82"}, "path": {"about": "Energies here are r²SCAN's with the quicker settings, over form A, which is the lowest with the final ones. These hops can be repeated without end, and each round advances the guest by 1.58 Å along [1 0 0] on average.", "forms": {"A": {"energy, eV": 0.0, "form": "The guest lies off the sites, 1.78 Å from the nearest."}}, "hops": [{"from": "A", "to": "A", "in which": "the guest moves 1.82 Å", "top, eV": 0.8}]}, "run_times": ["r²SCAN relaxation of the perfect supercell, in our DFT code (192 atoms): 78 s on 16 vCPUs (AMD EPYC).", "r²SCAN single points at the full cutoff, on the fine mesh with a search for lower electronic states, and on the coarse mesh, in our DFT code (192 atoms): 706 s on 16 vCPUs (Intel Xeon).", "single points in PBEsol, RPBE, optB86b-vdW, in our DFT code (192 atoms): 275 s on 8 vCPUs (AMD EPYC).", "relaxations of a reference crystal or molecule in each functional, in our DFT code, 8 runs (2 to 36 atoms): 6 to 49 s each on 8 vCPUs (AMD EPYC).", "a search for forms and paths with the learned potential PET-OMat-S 1.0, which only proposes structures (193 atoms): 2,521 s on 8 vCPUs (AMD EPYC).", "a stretch of the search for the lowest path, which is many r²SCAN relaxations and elastic bands, in our DFT code (193 atoms): 86 s on one H100.", "r²SCAN single points at the full cutoff, on the fine mesh with a search for lower electronic states, and on the coarse mesh, in our DFT code, 3 runs (193 atoms): 29 to 43 s each on one H100.", "single points in PBEsol, RPBE, optB86b-vdW, in our DFT code (193 atoms): 21 s on one H100."]}